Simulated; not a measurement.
{"subject": "Diffusion of As in place of Si, with one Si vacancy, along the coincidence interface of tetragonal MoSi2(110) with Ta-terminated WC-type TaN(0001)", "series": ["Vacancies, alone or with a guest, diffusing along the coincidence interface of tetragonal MoSi2(110) with Ta-terminated WC-type TaN(0001), in which the moving element changes", "Diffusion of As in place of Si, with one Si vacancy, along interfaces of MoSi2 (C11b), in which the liner or cap changes"], "method": "Plane-wave PAW r²SCAN, at a cutoff of 510 eV, with no spin–orbit coupling, zero-point energy, tunnelling or entropy. The periodic cell has 135 sites and one defect, 9.0 Å from its images. Its size is fixed, as are the atoms at its second interface, 13.6 Å away through the MoSi2 and 11.1 Å on the other side. The perfect crystal's cell has 81 sites, and meshes that are about as dense. The perfect crystal's lowest form was also relaxed in r²SCAN in a cell of 432 sites. That changes its lowest energy by -0.36 eV in r²SCAN, -0.28 eV in PBEsol and -0.29 eV in RPBE, and the segregation energies count from there. The perfect crystal's barriers are still the smaller cell's. A learned potential proposed the defect's forms and the hops between them, some of several atoms at once, from 4.5 Å into the MoSi2, where heights are negative, to 1.0 Å beyond the interface. The guest wasn't tried on the sites of the TaN or inside that, where it may lie lower. An optimiser of ours then relaxed on r²SCAN's forces the forms that might be lowest, and the forms and saddles of the lowest routes, aiming at 0.03 eV/Å, on 6 k-points and with a Gaussian smearing of 0.25 eV. Those runs had no spin. It passed by those of the host's hops that the potential, corrected by the case's DFT results, put about 0.3 eV or more under their route's top. Hops in which atoms pass from site to site in a ring round the cell, or that take an antisite about half its width from the rest of the defect, were left out. Each relaxed hop was traced from end to end, in steps that move no atom by more than about 1 Å, so a short one may have no points but its ends and its top. No frequencies were calculated. Each energy is a single point on 34 k-points, with a search for lower electronic states, extrapolated from a smearing of 0.15 eV. There the program solves a few k-points and interpolates to the rest, and the search's trials take a coarser mesh. The other methods are such single points on r²SCAN's deciding structures, on 34 k-points, scaled to their own volume of MoSi2: PBEsol (480 eV, lengths × 0.9978) and RPBE (480 eV, lengths × 1.0101). Lengths, charges and moments are r²SCAN's. A route is a chain of hops that carries As on without end, at least partly along the named direction, and its migration barrier is its highest point over that defect's lowest form. A guest and its vacancy or extra atom travel together, within about half the cell's width, so routes on which they part are left out. Of the host's atoms only Si was sent from site to site, so forms and routes with antisites weren't sought, though any that turned up count. They could raise or lower the barrier. Each migration barrier counts from the lowest state in its own cell, so where the interface binds the mover it can have a higher one than the crystal and still carry more.", "known_errors": "In random cases without a gap, a second search, twice as hard and on another potential, changed the easiest direction's value by 0.03 eV on average (2% of the mean value), and by over 0.1 eV in 4 of 32, and the other direction's by 0.02 eV on average (1% of the mean value), and by over 0.1 eV in 3 of 32. In tests, mostly of metals' grain boundaries, a new search in a cell of about twice the area changed the easiest direction's value by 0.15 eV on average (8% of the mean value), and by over 0.1 eV in 7 of 12, and the other direction's by 0.13 eV on average (6% of the mean value), and by over 0.1 eV in 3 of 11. One ordered boundary or interface at 0 K isn't a real one, which is more disordered and has many routes. In MoSi2 and WSi2 a defect's energy can converge slowly with the cell's size. So a weak binding's sign may differ at a lower coverage. ", "lab_check": "This sort missed its lab check, of activation energies along wires' interfaces. Differences between liners or caps were off by 0.39 eV, or 128% of their measured size. Real liners and caps are often amorphous, and ours are crystals.", "clean_interface": {"method": "r²SCAN", "surface_cells_of_wire_and_partner": [4, 9], "angle_between_their_shortest_lattice_vectors_deg": 0.1, "wire_strain_percent": 0, "partner_principal_strains_percent": [2.8, 2.5], "wire_thickness_A": 13.6, "partner_thickness_A": 11.0, "wire_atoms_in_a_full_layer": 12, "wire_atoms_added_at_the_interface": 0, "wires_outer_layers": [{"atoms": 12, "spacing_from_the_partners_first_layer_A": 2.36}], "pairs_across_the_interface": {"Mo-N": {"shortest_A": 3.85}, "Mo-Ta": {"shortest_A": 2.56, "within_3.89_A": {"pairs_per_nm2": 24.0, "mean_A": 3.26}}, "Si-N": {"shortest_A": 3.72}, "Si-Ta": {"shortest_A": 2.53, "within_3.37_A": {"pairs_per_nm2": 25.4, "mean_A": 2.82}}}, "work_of_separation_J_m2": 4.58, "work_of_parting_one_layer_within_the_wire_J_m2": 3.77, "found_by": "learned potentials' searches over translations and the number of the wire's formula units, with the lowest forms relaxed in r²SCAN. The orientation and termination were chosen, and the interface was kept sharp."}, "in_the_perfect_crystal": [{"defect": "As in place of Si, with one Si vacancy", "searched": {"PET-MAD": {"starts": 42, "forms": 11, "paths": 16}, "r²SCAN": {"forms": 3, "paths": 2}}, "forms": [{"form": "A", "As": {"neighbours_A": {"Mo": [2.57, 2.57, 2.57, 2.57, 2.78], "Si": [2.75, 2.75, 2.75, 2.75, 3.22, 3.22, 3.22, 3.22]}, "next_atom_beyond_those_A": 3.96, "Voronoi_volume_A3": 15.5, "from_the_nearest_Si_site_A": 0.18, "Bader_charge_e": -0.56}, "emptiest_Si_site_before_it_was_emptied": {"neighbours_A": {"Si": [2.58, 2.63, 2.63, 2.63, 2.63, 3.2, 3.2, 3.2, 3.2], "Mo": [2.6, 2.6, 2.6, 2.6, 2.62]}, "next_atom_beyond_those_A": 4.11, "Voronoi_volume_A3": 13.4}, "nearest_atom_to_that_site_now_A": 2.4, "As_to_that_A": 2.4, "over_the_lowest_form_eV": {"r²SCAN": 0.0}}, {"form": "B", "As": {"neighbours_A": {"Mo": [2.54, 2.61, 2.64, 2.64, 2.76], "Si": [2.63, 2.63, 2.69, 2.78, 3.04, 3.04, 3.32, 3.32]}, "next_atom_beyond_those_A": 4.07, "Voronoi_volume_A3": 15.3, "from_the_nearest_Si_site_A": 0.17, "Bader_charge_e": -0.5}, "emptiest_Si_site_before_it_was_emptied": {"neighbours_A": {"Si": [2.58, 2.63, 2.63, 2.63, 2.63, 3.2, 3.2, 3.2, 3.2], "Mo": [2.6, 2.6, 2.6, 2.6, 2.62]}, "next_atom_beyond_those_A": 4.11, "Voronoi_volume_A3": 13.4}, "nearest_atom_to_that_site_now_A": 2.45, "As_to_that_A": 2.46, "over_the_lowest_form_eV": {"r²SCAN": 0.18}}, {"form": "C", "As": {"neighbours_A": {"Mo": [2.58, 2.58, 2.63, 2.63, 2.64], "Si": [2.63, 2.64, 2.64, 2.71, 2.71, 3.21, 3.21, 3.33]}, "next_atom_beyond_those_A": 3.99, "Voronoi_volume_A3": 14.0, "from_the_nearest_Si_site_A": 0.06, "Bader_charge_e": -0.58}, "emptiest_Si_site_before_it_was_emptied": {"neighbours_A": {"Si": [2.58, 2.63, 2.63, 2.63, 2.63, 3.2, 3.2, 3.2, 3.2], "Mo": [2.6, 2.6, 2.6, 2.6, 2.62]}, "next_atom_beyond_those_A": 4.11, "Voronoi_volume_A3": 13.4}, "nearest_atom_to_that_site_now_A": 2.46, "As_to_that_A": 3.14, "over_the_lowest_form_eV": {"r²SCAN": 0.35}}], "main_hops": [{"hop": 1, "between_forms": ["B", "B"], "atoms_that_move_A": [["As", 2.3]], "As_at_the_top": {"neighbours_A": {"Mo": [2.4, 2.4], "Si": [2.45, 2.46]}, "next_atom_beyond_those_A": 2.91, "Voronoi_volume_A3": 16.9, "Bader_charge_e": -0.49}, "top_over_its_two_ends_eV": {"r²SCAN": [0.63, 0.63]}, "top_over_the_lowest_form_eV": {"r²SCAN": 0.81}}, {"hop": 2, "between_forms": ["B", "C"], "atoms_that_move_A": [["Si", 2.43]], "Si_at_the_top": {"neighbours_A": {"Mo": [2.37, 2.4], "Si": [2.38, 2.4]}, "next_atom_beyond_those_A": 2.85, "Voronoi_volume_A3": 16.5, "Bader_charge_e": 0.03}, "top_over_its_two_ends_eV": {"r²SCAN": [0.73, 0.56]}, "top_over_the_lowest_form_eV": {"r²SCAN": 0.91}}], "lowest_route_in_any_direction": {"hops_in_a_repeat": 10, "repeat_A": 4.53, "highest_hop": 2, "migration_barrier_eV": {"r²SCAN": 0.91, "PBEsol": 0.91, "RPBE": 0.83}}}], "at_the_interface": [{"defect": "As in place of Si, with one Si vacancy", "searched": {"PET-MAD": {"starts": 272, "forms": 245, "paths": 483}, "r²SCAN": {"forms": 116, "paths": 70, "further_tops_looked_at": 28}}, "forms": [{"form": "A", "As": {"height_A": -0.89, "neighbours_A": {"Mo": [2.41, 2.45, 2.62], "Ta": [2.6, 2.65, 2.78]}, "next_atom_beyond_those_A": 3.14, "Voronoi_volume_A3": 17.1, "from_the_nearest_Si_site_A": 0.97, "Bader_charge_e": -0.9}, "emptiest_Si_site_before_it_was_emptied": {"height_A": -1.43, "neighbours_A": {"Mo": [2.44, 2.58, 2.62, 2.69], "Si": [2.45, 2.52, 2.58, 2.65, 3.02, 3.04], "Ta": [2.53]}, "next_atom_beyond_those_A": 3.84, "Voronoi_volume_A3": 13.2}, "nearest_atom_to_that_site_now_A": 1.77, "As_to_that_A": 1.77, "over_the_lowest_form_eV": {"r²SCAN": 0.0}}, {"form": "B", "As": {"height_A": -1.04, "neighbours_A": {"Mo": [2.51, 2.55, 2.74, 2.83], "Ta": [2.7, 2.71, 2.91], "Si": [2.7, 2.86, 2.94, 3.06]}, "next_atom_beyond_those_A": 3.49, "Voronoi_volume_A3": 15.9, "from_the_nearest_Si_site_A": 0.24, "Bader_charge_e": -0.83}, "emptiest_Si_site_before_it_was_emptied": {"height_A": -1.43, "neighbours_A": {"Mo": [2.44, 2.58, 2.62, 2.69], "Si": [2.45, 2.52, 2.58, 2.65, 3.02, 3.04], "Ta": [2.53]}, "next_atom_beyond_those_A": 3.84, "Voronoi_volume_A3": 13.2}, "nearest_atom_to_that_site_now_A": 2.3, "As_to_that_A": 2.3, "over_the_lowest_form_eV": {"r²SCAN": 0.1}}, {"form": "C", "As": {"height_A": -1.37, "neighbours_A": {"Mo": [2.5, 2.58, 2.59, 2.66], "Ta": [2.52], "Si": [2.52, 2.66, 2.69, 2.78, 3.09, 3.09]}, "next_atom_beyond_those_A": 3.81, "Voronoi_volume_A3": 13.9, "from_the_nearest_Si_site_A": 0.12, "Bader_charge_e": -0.73}, "emptiest_Si_site_before_it_was_emptied": {"height_A": -1.11, "neighbours_A": {"Mo": [2.54, 2.6, 2.63, 2.65], "Si": [2.57, 2.69, 2.69, 2.78, 3.21, 3.29], "Ta": [2.67, 2.84, 3.23]}, "next_atom_beyond_those_A": 3.78, "Voronoi_volume_A3": 14.4}, "nearest_atom_to_that_site_now_A": 2.27, "As_to_that_A": 4.5, "over_the_lowest_form_eV": {"r²SCAN": 1.32}}], "main_hops": [{"hop": 1, "between_forms": ["B", "C"], "atoms_that_move_A": [["Si", 2.65], ["As", 2.22]], "As_at_the_top": {"height_A": -1.36, "neighbours_A": {"Si": [2.5, 2.69, 2.71], "Ta": [2.5], "Mo": [2.53, 2.58, 2.6, 2.73]}, "next_atom_beyond_those_A": 3.0, "Voronoi_volume_A3": 15.2, "Bader_charge_e": -0.72}, "top_over_its_two_ends_eV": {"r²SCAN": [1.8, 0.58]}, "top_over_the_lowest_form_eV": {"r²SCAN": 1.9}}], "lowest_route_along_[-111]": {"hops_in_a_repeat": 14, "repeat_A": {"[-111]": 4.5, "the normal to [-111]": 7.84}, "highest_hop": 1, "migration_barrier_eV": {"r²SCAN": 1.9, "PBEsol": 1.83, "RPBE": 1.73}}, "lowest_route_along_the_normal_to_[-111]": {"hops_in_a_repeat": 14, "repeat_A": {"[-111]": 4.5, "the normal to [-111]": 7.84}, "highest_hop": 1, "migration_barrier_eV": {"r²SCAN": 1.9, "PBEsol": 1.83, "RPBE": 1.73}}}], "result": {"in the perfect crystal": {"migration_barrier_eV": {"r²SCAN": 0.91, "PBEsol": 0.91, "RPBE": 0.83}}, "along [-111]": {"migration_barrier_eV": {"r²SCAN": 1.9, "PBEsol": 1.83, "RPBE": 1.73}}, "along the normal to [-111]": {"migration_barrier_eV": {"r²SCAN": 1.9, "PBEsol": 1.83, "RPBE": 1.73}}, "segregation_energy_eV_negative_if_bound": {"r²SCAN": -1.39, "PBEsol": -1.27, "RPBE": -1.22}, "easiest_top_over_the_lowest_state_in_the_perfect_crystal_eV": {"r²SCAN": 0.51, "PBEsol": 0.55, "RPBE": 0.51}, "easiest_direction_less_the_perfect_crystal_eV": {"r²SCAN": 0.99, "PBEsol": 0.91, "RPBE": 0.9}, "agreement": "The methods agree on the sign. In r²SCAN, PBEsol and RPBE the migration barrier is higher along the interface. They span 0.09 eV, or 9% of the largest.", "with_the_segregation_energy_counted": {"about": "That difference plus the segregation energy is the change in the activation energy of the flux that this defect carries, while it's dilute and in equilibrium with the perfect crystal. A strongly bound one soon fills its sites, and then gains less. Another defect may carry more.", "easiest_direction_less_the_perfect_crystal_eV": {"r²SCAN": -0.39, "PBEsol": -0.36, "RPBE": -0.32}, "agreement": "The methods agree on the sign. In r²SCAN, PBEsol and RPBE that flux has a lower activation energy along the interface. They span 0.07 eV, or 18% of the largest."}, "log10_rates": {"about": "The common logarithm of (kT/h) exp(−E/kT), per second, with that migration barrier as E. The prefactor is assumed, and entropies and correlation are left out, so it may be off by a few powers of ten. It's for a defect that is already there.", "at_100_C": {"easiest direction": {"r²SCAN": -12.8, "PBEsol": -11.8, "RPBE": -10.5, "spread": 2.3}, "perfect crystal": {"r²SCAN": 0.6, "PBEsol": 0.6, "RPBE": 1.7, "spread": 1.1}}, "at_400_C": {"easiest direction": {"r²SCAN": -1.1, "PBEsol": -0.6, "RPBE": 0.2, "spread": 1.3}, "perfect crystal": {"r²SCAN": 6.3, "PBEsol": 6.3, "RPBE": 6.9, "spread": 0.6}}}}, "structures": {"of": "As in place of Si, with one Si vacancy, at the interface, relaxed in r²SCAN", "cell_A": [[9.0347, 0.0, 0.0], [4.4959, 7.8367, 0.0], [-0.1181, 0.2051, 24.6637]], "interface_at_z_A": 12.33, "symbols": "Mo Mo Mo Mo N N N N N N N N N Ta Ta Ta Ta Ta Ta Ta Ta Ta Si Si Si Si Si Si Si Si Mo Mo Mo Mo Mo Mo Mo Mo Mo Mo Mo Mo Mo Mo Mo Mo Mo Mo Mo Mo Ta Ta Ta Ta Ta Ta Ta Ta Ta N N N N N N N N N Ta Ta Ta Ta Ta Ta Ta Ta Ta N N N N N N N N N Ta Ta Ta Ta Ta Ta Ta Ta Ta Si Si Si Si Si Si Si Si Si Si Si Si Si Si Si Si Si Si Si Si Si Si Si Si Si Si Si Si Si Si Si Si Si Si Si Si Si Si As", "lowest_form_A": [[8.52, 0.36, 24.51], [4.01, 0.33, 24.52], [10.94, 4.19, 24.5], [6.29, 4.3, 24.5], [7.55, 7.9, 20.69], [6.04, 5.26, 20.69], [4.55, 2.67, 20.67], [4.52, 7.89, 20.7], [3.02, 5.26, 20.65], [1.53, 2.68, 20.65], [10.58, 7.89, 20.66], [9.0, 5.3, 20.58], [7.56, 2.65, 20.66], [9.07, 7.04, 22.06], [7.54, 4.37, 22.05], [6.1, 1.79, 22.21], [6.05, 6.99, 22.22], [4.49, 4.33, 22.14], [3.07, 1.87, 22.11], [12.07, 6.96, 22.11], [10.45, 4.49, 22.0], [9.12, 1.79, 22.11], [1.76, 1.58, 24.41], [8.51, 3.01, 24.38], [6.4, 1.42, 0.06], [4.11, 2.88, 24.4], [4.08, 5.66, 24.41], [10.72, 6.9, 24.38], [8.62, 5.54, 24.27], [6.46, 6.65, 0.06], [5.27, 6.01, 2.1], [9.81, 6.0, 2.06], [3.04, 2.08, 2.09], [7.56, 2.11, 2.09], [6.42, 4.05, 4.35], [10.93, 4.05, 4.35], [4.17, 0.12, 4.37], [8.68, 0.13, 4.36], [7.54, 2.08, 6.62], [3.03, 2.08, 6.63], [9.8, 6.01, 6.62], [5.28, 6.0, 6.62], [8.71, 0.12, 8.85], [4.16, 0.13, 8.94], [10.92, 4.05, 8.89], [6.4, 4.02, 8.85], [5.38, 5.84, 11.15], [9.68, 5.91, 11.14], [3.06, 2.25, 11.14], [7.5, 2.12, 11.14], [9.08, 7.02, 13.56], [7.54, 4.45, 13.4], [6.02, 1.85, 13.49], [6.03, 7.08, 13.53], [4.46, 4.41, 13.48], [3.08, 1.69, 13.62], [12.04, 7.02, 13.38], [10.64, 4.4, 13.5], [9.12, 1.84, 13.48], [7.54, 7.84, 15.04], [6.03, 5.3, 14.92], [4.55, 2.68, 14.98], [4.52, 7.91, 14.95], [3.04, 5.29, 14.95], [1.54, 2.68, 14.97], [10.57, 7.91, 14.95], [9.06, 5.29, 14.93], [7.56, 2.67, 14.9], [9.05, 7.02, 16.39], [7.55, 4.41, 16.34], [6.06, 1.8, 16.37], [6.03, 7.02, 16.39], [4.54, 4.42, 16.37], [3.04, 1.79, 16.4], [12.06, 7.03, 16.34], [10.56, 4.41, 16.36], [9.06, 1.81, 16.36], [7.53, 7.89, 17.83], [6.04, 5.28, 17.81], [4.55, 2.67, 17.82], [4.53, 7.89, 17.81], [3.04, 5.29, 17.79], [1.53, 2.67, 17.81], [10.56, 7.9, 17.81], [9.05, 5.28, 17.79], [7.55, 2.67, 17.8], [9.04, 7.03, 19.23], [7.54, 4.41, 19.21], [6.06, 1.79, 19.26], [6.03, 7.02, 19.27], [4.54, 4.41, 19.25], [3.04, 1.8, 19.26], [12.06, 7.02, 19.24], [10.55, 4.41, 19.21], [9.07, 1.8, 19.24], [7.56, 7.32, 2.16], [0.77, 0.78, 2.09], [12.05, 7.32, 2.09], [5.27, 0.77, 2.15], [5.29, 3.4, 2.09], [3.03, 4.69, 2.06], [9.83, 3.4, 2.04], [7.55, 4.7, 2.08], [8.69, 5.36, 4.36], [6.39, 6.65, 4.38], [4.16, 5.36, 4.38], [10.92, 6.64, 4.35], [6.44, 1.44, 4.38], [4.14, 2.73, 4.36], [1.91, 1.44, 4.36], [8.68, 2.74, 4.38], [9.82, 3.39, 6.64], [7.53, 4.68, 6.62], [5.29, 3.39, 6.62], [3.01, 4.69, 6.66], [12.06, 7.31, 6.65], [5.28, 0.77, 6.67], [7.54, 7.32, 6.65], [0.77, 0.77, 6.67], [1.9, 1.44, 9.0], [8.67, 2.72, 8.9], [6.43, 1.4, 8.93], [4.14, 2.74, 8.91], [4.15, 5.36, 8.94], [10.94, 6.65, 8.99], [8.69, 5.37, 8.83], [6.4, 6.64, 8.91], [7.54, 7.36, 11.32], [5.34, 0.62, 11.21], [5.31, 3.32, 11.19], [2.97, 4.9, 11.21], [9.75, 3.37, 11.22], [7.57, 4.68, 10.88], [-0.01, 0.23, 11.44]], "top_of_the_easiest_route_A": [[8.52, 0.36, 24.51], [4.01, 0.33, 24.52], [10.94, 4.19, 24.5], [6.29, 4.3, 24.5], [7.55, 7.9, 20.69], [6.04, 5.26, 20.69], [4.55, 2.67, 20.67], [4.52, 7.89, 20.7], [3.02, 5.26, 20.65], [1.53, 2.68, 20.65], [10.58, 7.89, 20.66], [9.0, 5.3, 20.58], [7.56, 2.65, 20.66], [9.07, 7.04, 22.06], [7.54, 4.37, 22.05], [6.1, 1.79, 22.21], [6.05, 6.99, 22.22], [4.49, 4.33, 22.14], [3.07, 1.87, 22.11], [12.07, 6.96, 22.11], [10.45, 4.49, 22.0], [9.12, 1.79, 22.11], [1.76, 1.58, 24.41], [8.51, 3.01, 24.38], [6.4, 1.42, 0.06], [4.11, 2.88, 24.4], [4.08, 5.66, 24.41], [10.72, 6.9, 24.38], [8.62, 5.54, 24.27], [6.46, 6.65, 0.06], [5.27, 5.97, 2.1], [9.8, 5.96, 2.05], [3.03, 2.04, 2.08], [7.56, 2.07, 2.09], [6.41, 3.97, 4.34], [10.93, 3.97, 4.33], [4.16, 0.04, 4.35], [8.68, 0.05, 4.34], [7.54, 1.97, 6.6], [3.02, 1.96, 6.6], [9.78, 5.88, 6.59], [5.26, 5.89, 6.6], [8.67, -0.02, 8.86], [4.16, -0.04, 8.86], [10.92, 3.88, 8.87], [6.38, 3.89, 8.82], [5.33, 5.89, 11.12], [9.7, 5.85, 11.12], [2.96, 1.81, 11.13], [7.59, 1.88, 11.15], [9.07, 7.16, 13.53], [7.57, 4.5, 13.4], [6.03, 1.87, 13.5], [6.06, 7.2, 13.51], [4.54, 4.52, 13.52], [3.09, 1.93, 13.68], [12.09, 7.08, 13.46], [10.61, 4.52, 13.53], [9.14, 1.89, 13.5], [7.56, 7.96, 15.01], [6.05, 5.37, 14.92], [4.58, 2.76, 15.03], [4.55, 7.97, 14.97], [3.07, 5.37, 14.99], [1.53, 2.76, 15.0], [10.58, 7.98, 14.97], [9.1, 5.37, 14.93], [7.58, 2.73, 14.91], [9.06, 7.08, 16.38], [7.56, 4.47, 16.34], [6.07, 1.86, 16.38], [6.06, 7.08, 16.39], [4.56, 4.48, 16.39], [3.06, 1.86, 16.42], [12.08, 7.09, 16.38], [10.58, 4.48, 16.38], [9.07, 1.86, 16.38], [7.54, 7.93, 17.83], [6.05, 5.33, 17.81], [4.57, 2.71, 17.84], [4.54, 7.93, 17.82], [3.04, 5.33, 17.81], [1.54, 2.71, 17.82], [10.57, 7.94, 17.82], [9.06, 5.32, 17.79], [7.56, 2.71, 17.8], [9.05, 7.05, 19.23], [7.54, 4.43, 19.21], [6.06, 1.82, 19.26], [6.04, 7.04, 19.27], [4.54, 4.43, 19.26], [3.04, 1.82, 19.26], [12.07, 7.04, 19.25], [10.56, 4.43, 19.22], [9.07, 1.82, 19.25], [7.56, 7.28, 2.14], [0.76, 0.75, 2.08], [12.05, 7.28, 2.07], [5.26, 0.72, 2.14], [5.29, 3.37, 2.07], [3.02, 4.65, 2.06], [9.82, 3.36, 2.03], [7.55, 4.66, 2.07], [8.68, 5.27, 4.34], [6.38, 6.57, 4.36], [4.15, 5.28, 4.35], [10.91, 6.56, 4.33], [6.44, 1.37, 4.36], [4.13, 2.65, 4.34], [1.91, 1.37, 4.33], [8.67, 2.66, 4.37], [9.82, 3.28, 6.64], [7.51, 4.57, 6.62], [5.28, 3.28, 6.58], [3.0, 4.56, 6.61], [12.05, 7.21, 6.6], [5.28, 0.65, 6.64], [7.54, 7.2, 6.62], [0.76, 0.66, 6.6], [1.88, 1.28, 8.91], [8.66, 2.59, 8.9], [6.42, 1.3, 8.93], [4.16, 2.5, 8.85], [4.14, 5.24, 8.84], [10.87, 6.46, 8.82], [8.67, 5.19, 8.85], [6.4, 6.51, 8.88], [7.58, 7.03, 11.24], [0.74, 0.62, 11.2], [5.28, 0.67, 11.23], [4.23, 3.8, 10.83], [9.8, 3.34, 11.25], [7.46, 4.45, 10.91], [2.98, 7.0, 10.97]]}, "run_times": ["search for forms and paths on the learned potential PET-MAD, 4 runs (134 atoms): 37 to 1,668 s each on 16 vCPUs (AMD EPYC, AMD EPYC 9755).", "force constants on the learned potential PET-MAD, from which DFT's optimiser starts, 36 runs (134 atoms): 29 to 391 s each on 8 vCPUs (AMD EPYC, AMD EPYC 9755, Intel Xeon).", "r²SCAN relaxations of forms, paths and saddles in the DFT code, 42 runs (134 atoms): 12 to 405 s each on one H100.", "search for forms and paths on the learned potential PET-MAD, 32 runs (80 to 134 atoms): 2 to 574 s each on 8 vCPUs (AMD EPYC, AMD EPYC 9755, Intel Xeon).", "r²SCAN single point, with a search for lower electronic states, in the DFT code, 6 runs (134 to 432 atoms): 44 to 69 s each on one H100.", "PBEsol stresses of the perfect crystal, for its lattice, in the DFT code (3 atoms): 20 s on 16 vCPUs (AMD EPYC).", "PBEsol single point, with a search for lower electronic states, in the DFT code, 4 runs (134 to 432 atoms): 22 to 35 s each on one H100.", "RPBE stresses of the perfect crystal, for its lattice, in the DFT code (3 atoms): 19 s on 16 vCPUs (AMD EPYC).", "RPBE single point, with a search for lower electronic states, in the DFT code, 4 runs (134 to 432 atoms): 21 to 32 s each on one H100.", "r²SCAN single point, with a search for lower electronic states, in the DFT code (135 atoms): 53 s on one H200.", "PBEsol single point, with a search for lower electronic states, in the DFT code (135 atoms): 27 s on one H200.", "RPBE single point, with a search for lower electronic states, in the DFT code (135 atoms): 31 s on one H200.", "r²SCAN relaxations of forms, paths and saddles in the DFT code, 3 runs (80 atoms): 260 to 942 s each on 8 vCPUs (AMD EPYC 9755).", "r²SCAN single point, with a search for lower electronic states, in the DFT code, 8 runs (80 to 81 atoms): 231 to 1,110 s each on 8 vCPUs (AMD EPYC, AMD EPYC 9755, Intel Xeon).", "PBEsol single point, with a search for lower electronic states, in the DFT code, 5 runs (80 to 81 atoms): 78 to 250 s each on 8 vCPUs (AMD EPYC, Intel Xeon).", "RPBE single point, with a search for lower electronic states, in the DFT code, 5 runs (80 to 81 atoms): 99 to 250 s each on 8 vCPUs (AMD EPYC, Intel Xeon).", "r²SCAN relaxation (80 atoms): 180 s on 8 vCPUs (Intel Xeon).", "rev-vdW-DF2 stresses of the perfect crystal, for its lattice, in the DFT code (3 atoms): 36 s on 16 vCPUs (Intel Xeon).", "rev-vdW-DF2 single point, with a search for lower electronic states, in the DFT code, 2 runs (80 to 81 atoms): 107 to 112 s each on 8 vCPUs (AMD EPYC).", "r²SCAN relaxation (431 atoms): 18 s on one H100.", "rev-vdW-DF2 single point, with a search for lower electronic states, in the DFT code, 2 runs (431 to 432 atoms): 26 to 34 s each on one H100."]}